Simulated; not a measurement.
{"material": "ZrAl", "structure_type": "CrB type", "space_group": "Cmcm (63)", "method": "Plane-wave PAW DFT, on a perfect, fully ordered crystal. r²SCAN, PBEsol and RPBE each relaxed it at 0 K within its space group, and searched its primitive cell for a lower electronic or magnetic state. Each keeps its own lattice. The main method is r²SCAN, whose lattice and moments any further method takes, with no such search. Spin–orbit coupling is left out unless it's named. The values are thermal means at 295 K over the interpolated bands' Fermi surface, of both spins. ρλ is the resistivity times the mean free path if every state has the same path, and at equal specularity and reflection a lower one usually means that walls and grain boundaries cost less. Its mean is that of the mean conductivity. The ballistic conductance is per area of the named plane. Sheets are counted in the double-zone scheme where the space group sticks bands together. A separate HSE06 run did search for a lower state, and the doubts give its result. These values have no lab check of their own.", "conventional_cell_by_method": {"r²SCAN": {"a_A": 3.3695, "b_A": 10.904, "c_A": 4.2751}, "PBEsol": {"a_A": 3.3218, "b_A": 10.8517, "c_A": 4.2612}, "RPBE": {"a_A": 3.3876, "b_A": 11.001, "c_A": 4.3187}}, "primitive_cell_in_r²SCAN": {"vectors_A": [[1.6847, -5.452, 0.0], [1.6847, 5.452, 0.0], [0.0, 0.0, 4.2751]], "fractional_sites": [["Zr", 0.1593, 0.8407, 0.75], ["Zr", 0.8407, 0.1593, 0.25], ["Al", 0.4289, 0.5711, 0.75], ["Al", 0.5711, 0.4289, 0.25]]}, "by_method": {"r²SCAN": {"rho_lambda_1e-16_ohm_m2": {"along a": 7.31, "along b": 22.2, "along c": 20.9, "mean": 13.1}, "ballistic_conductance_1e15_S_m2": {"(001)": 0.411, "(100)": 0.813, "(010)": 0.402, "(110)": 0.789, "(101)": 0.712, "(011)": 0.411, "(111)": 0.698, "mean over all planes": 0.574}, "area_of_both_spins_per_A2": 23.4, "mean_speed_1e5_m_s": 5.35, "states_per_eV_and_atom": 0.583}, "PBEsol": {"rho_lambda_1e-16_ohm_m2": {"along a": 7.23, "along b": 22.0, "along c": 20.6, "mean": 12.9}, "ballistic_conductance_1e15_S_m2": {"(001)": 0.413, "(100)": 0.82, "(010)": 0.407, "(110)": 0.797, "(101)": 0.722, "(011)": 0.415, "(111)": 0.708, "mean over all planes": 0.58}, "area_of_both_spins_per_A2": 23.7, "mean_speed_1e5_m_s": 4.93, "states_per_eV_and_atom": 0.64}, "RPBE": {"rho_lambda_1e-16_ohm_m2": {"along a": 7.37, "along b": 22.5, "along c": 20.9, "mean": 13.2}, "ballistic_conductance_1e15_S_m2": {"(001)": 0.41, "(100)": 0.806, "(010)": 0.4, "(110)": 0.783, "(101)": 0.708, "(011)": 0.41, "(111)": 0.695, "mean over all planes": 0.57}, "area_of_both_spins_per_A2": 23.2, "mean_speed_1e5_m_s": 4.84, "states_per_eV_and_atom": 0.66}, "r²SCAN with spin–orbit coupling": {"rho_lambda_1e-16_ohm_m2": {"along a": 7.28, "along b": 22.3, "along c": 21.0, "mean": 13.0}, "ballistic_conductance_1e15_S_m2": {"(001)": 0.41, "(100)": 0.816, "(010)": 0.402, "(110)": 0.792, "(101)": 0.714, "(011)": 0.41, "(111)": 0.7, "mean over all planes": 0.575}, "area_of_both_spins_per_A2": 23.4, "mean_speed_1e5_m_s": 5.34, "states_per_eV_and_atom": 0.585}, "LAK": {"rho_lambda_1e-16_ohm_m2": {"along a": 7.3, "along b": 22.3, "along c": 21.1, "mean": 13.1}, "ballistic_conductance_1e15_S_m2": {"(001)": 0.407, "(100)": 0.813, "(010)": 0.398, "(110)": 0.789, "(101)": 0.712, "(011)": 0.407, "(111)": 0.698, "mean over all planes": 0.573}, "area_of_both_spins_per_A2": 23.4, "mean_speed_1e5_m_s": 5.56, "states_per_eV_and_atom": 0.556}, "TASK": {"rho_lambda_1e-16_ohm_m2": {"along a": 7.36, "along b": 22.3, "along c": 21.3, "mean": 13.2}, "ballistic_conductance_1e15_S_m2": {"(001)": 0.405, "(100)": 0.808, "(010)": 0.398, "(110)": 0.783, "(101)": 0.707, "(011)": 0.405, "(111)": 0.693, "mean over all planes": 0.569}, "area_of_both_spins_per_A2": 23.2, "mean_speed_1e5_m_s": 5.88, "states_per_eV_and_atom": 0.522}, "HSE06": {"rho_lambda_1e-16_ohm_m2": {"along a": 7.31, "along b": 23.3, "along c": 21.5, "mean": 13.3}, "ballistic_conductance_1e15_S_m2": {"(001)": 0.399, "(100)": 0.808, "(010)": 0.386, "(110)": 0.784, "(101)": 0.708, "(011)": 0.399, "(111)": 0.694, "mean over all planes": 0.566}, "area_of_both_spins_per_A2": 23.1, "mean_speed_1e5_m_s": 6.38, "states_per_eV_and_atom": 0.469}}, "mean_rho_lambda": {"range_across_methods_as_percent_of_their_mean": 2.6, "over_copper's_in_the_same_functional": {"r²SCAN": 1.99, "PBEsol": 1.98, "RPBE": 1.9, "r²SCAN with spin–orbit coupling": 1.98, "LAK": 1.99, "TASK": 2.0, "HSE06": 2.01}}, "sheets_in_r²SCAN_at_0_K_with_at_least_1_percent_of_the_area": [{"copies": 1, "form": "open", "percent_of_the_area": 75.0, "mean_speed_1e5_m_s": 5.38}, {"copies": 2, "form": "closed, around holes", "percent_of_the_area": 23.0, "mean_speed_1e5_m_s": 5.44}, {"copies": 1, "form": "closed, around holes", "percent_of_the_area": 1.1, "mean_speed_1e5_m_s": 1.58}], "percent_of_the_projected_states_within_0.1_eV_of_the_Fermi_level_in_r²SCAN": {"Zr s": 1, "Zr p": 2, "Zr d": 80, "Al s": 2, "Al p": 14, "Al d": 1}, "notes_on_the_results": {"doubts": ["In HSE06 the program warned of a possible lower state, with a gap or unpaired spins, though true metals can get that warning too. A search of the primitive cell found none."]}, "run_times": ["r²SCAN relaxation of the crystal, with a search for lower electronic states, in the DFT code (4 atoms): 102 s on 16 vCPUs (AMD EPYC).", "PBEsol relaxation of the crystal, with a search for lower electronic states, in the DFT code (4 atoms): 59 s on 32 vCPUs (AMD EPYC).", "RPBE relaxation of the crystal, with a search for lower electronic states, in the DFT code (4 atoms): 51 s on 32 vCPUs (AMD EPYC).", "r²SCAN Fermi surface, in the DFT code (4 atoms): 26 s on 16 vCPUs (AMD EPYC).", "PBEsol Fermi surface, in the DFT code (4 atoms): 15 s on 16 vCPUs (AMD EPYC).", "RPBE Fermi surface, in the DFT code (4 atoms): 11 s on 16 vCPUs (AMD EPYC).", "r²SCAN with spin–orbit coupling Fermi surface, in the DFT code (4 atoms): 40 s on 16 vCPUs (AMD EPYC).", "LAK Fermi surface, in the DFT code (4 atoms): 16 s on 16 vCPUs (AMD EPYC).", "TASK Fermi surface, in the DFT code (4 atoms): 22 s on 16 vCPUs (AMD EPYC).", "HSE06 Fermi surface, in the DFT code (4 atoms): 54 s on 16 vCPUs (Intel Xeon).", "HSE06 Fermi surface after a search for lower electronic states, in the DFT code (4 atoms): 77 s on 16 vCPUs (AMD EPYC)."]}